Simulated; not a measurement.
{"formula": "Cm2S3", "space_group": "Pnma", "property": "effective masses", "method": {"name": "r²SCAN without spin–orbit coupling or phonons, as the bare bands' conductivity masses, averaged over each edge's carriers at 300 K", "program": "The DFT code and BoltzTraP2 26.3.1", "known_error": "We have no test on magnets or on f bands, whose masses depend strongly on the functional."}, "notes": ["A carrier's mass is the harmonic mean over directions.", "The distance to the next band is the least at one k-point, among the states within 0.1 eV of the edge.", "The moments are held in their order, which a real crystal may have lost at 300 K. Another order, even of nearly the same energy, can halve or double a heavy mass.", "In reality an actinide's 5f bands are much changed by spin–orbit coupling and by correlation, which are left out, so the figures for any edge that is made of them are only a rough guide.", "The remaining notes are on the crystal's structure and ground state.", "Nearly all the compounds of Cm from which the hull is built are copies of like elements' compounds, so a missing competing phase is likelier than usual.", "With spin–orbit coupling a gap in r²SCAN is usually too narrow, so it needn't be nearer the real one than the gap without.", "r²SCAN can choose the wrong magnetic order, or give one to a crystal that really has none."], "values": {"electron_mass_mₑ": 0.47, "electron_masses_by_direction_mₑ": {"along b": 0.34, "along c": 0.5, "along a": 0.74}, "electron_density_of_states_mass_mₑ": 0.48, "effective_density_of_conduction_states_at_300_K_per_cm3": 8.3e+18, "conduction_bottom_at": "Γ", "distance_to_the_next_conduction_band_of_its_spin_eV": 0.91, "hole_mass_mₑ": 0.95, "hole_masses_by_direction_mₑ": {"along c": 0.57, "along a": 1.2, "along b": 1.7}, "hole_density_of_states_mass_mₑ": 1.0, "effective_density_of_valence_states_at_300_K_per_cm3": 2.5e+19, "valence_top_at": "Γ", "distance_to_the_next_valence_band_of_its_spin_eV": 0.17}, "structure": {"cell": {"a": 10.853, "b": 3.968, "c": 10.662}, "sites": [["Cm", "4c", 0.0094, 0.25, 0.186], ["Cm", "4c", 0.1912, 0.25, 0.5055], ["S", "4c", 0.1196, 0.25, 0.9442], ["S", "4c", 0.2726, 0.25, 0.197], ["S", "4c", 0.4536, 0.25, 0.873]], "relaxed_in": "r²SCAN", "starting_structure": "a guess, made by putting other elements into another crystal's structure, with its cell estimated from like compounds, by learned potentials and a fit to DFT's volumes"}, "ground_state": {"method": "r²SCAN", "program": "dft", "energy_above_hull_meV_per_atom": 0, "magnetic_order": "antiferromagnetic"}, "notes_on_the_results": {"notes": ["The remaining notes are on the crystal's structure and ground state.", "At its size, the gap in r²SCAN is typically 20 to 40% too narrow, by our tests, and can be under half the real one."]}, "run_times": {"this_property": ["r²SCAN single point with band energies, 6 runs (20 atoms, 90 k-points, spin-polarised): from 1.7 min (bands at 32 k-points) to 9.2 min (bands at 320 k-points) on 16 vCPUs (Intel Xeon), summing to 31 min.", "BoltzTraP2, band interpolation and Boltzmann transport (20 atoms, 14 bands, 440 irreducible k-points): 9 s on 4 vCPUs (AMD EPYC).", "Together these used 8.4 vCPU-hours."]}}